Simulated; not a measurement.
{"material": "Fm-3m Pd(100) on Fd-3m ZnAl₂O₄(110)", "family": "metals on semiconductors and insulators", "design": {"substrate": "ZnAl2O4", "film": "Pd", "fit": 1}, "method": "One abrupt interface between two stoichiometric slabs in vacuum, at 0 K, with the film strained to the substrate. Indices are on the axes of each space group's standard setting. Each crystal was relaxed beforehand in r²SCAN+rVV10 in VASP. The learned potential PET-MAD ranked its faces and endings, and with D3 chose the arrangement, and but for magnetic metals and some other magnets set the film's thinning and inner displacements and each slab's far face, which DFT holds as they are. r²SCAN+rVV10 in our DFT code (PAW, 480 eV, dipole correction) relaxed up to 6 Å on each side of the interface, and the same atoms of each slab alone, for up to three pairs of endings. The values are those of the pair with the highest work of separation less the cost of its two cuts, which is the potential's less what the bare slabs gain in DFT. Band edges are those of the unstrained bulk crystals in HSE06, plus any spin–orbit shift from r²SCAN in VASP, lined up by the atoms' potentials in each slab's middle, and followed to the interface along any field there.", "check_against_measurements": {"summary": "The barriers were compared with published measurements on 249 pairs, whatever face was measured and with a pair's two barriers related by its measured gap, and were 0.45 eV off for electrons and 0.53 for holes (root mean square), with the largest misses on wide gaps. Their differences between two substrates under one metal beat predicting none, though for electrons only narrowly without the gaps of over 5 eV, but those between two metals on one substrate didn't: they were 0.44 eV off against 0.38, though 70% of those measured at 0.2 eV or more had the right sign. The works were compared with those of 62 pairs, mostly from liquid drops on ceramics or glass and then raised by 28% (the median by which the solid metals' calculated surface energies exceed their liquids' measured surface tensions), and were 0.76 J/m² too high on average, most of all on nitrides, SiC and diamond, and their differences were worse than predicting none (1.04 against 0.54 J/m²). The dipole is unchecked. Where two metals' barriers were calculated to differ by 0.65 eV or more, the measured difference was typically a third of that, so a ranking of metals is the calculation's, and may not hold in real contacts. The 25 electron barriers that were calculated at 0.6 eV or less, with 1.5 eV or more for holes, were 0.5 eV too low on average. About a fifth of the library was added after this comparison: most of its magnets, ordered alloys and semimetals, every crystal of over 24 atoms, and those with Pr, Nd or a noble gas. Eleven electron barriers with those metals, seven of them Cr's, were then 0.77 eV off, or 0.43 without Cr on BN, which was 2.2 eV too low. Three more were stopped unfinished.", "properties": {"electron barrier": {"bar": "missed, with an error in a change of substrate of 0.63 eV, against a bar of 0.40 and 1.31 for predicting no change", "least_change_taken_as_resolved": "0.65 eV"}, "hole barrier": {"bar": "missed, with an error in a change of substrate of 0.80 eV, against a bar of 0.40 and 1.71 for predicting no change", "least_change_taken_as_resolved": "0.8 eV"}}, "failed": {"a barrier's change between two metals on one substrate": "an error of 0.44 eV, against a bar of 0.40 and 0.38 for predicting no change", "work of separation": "an error in a change of 1.04 J/m², against a bar of 0.45 and 0.54 for predicting no change"}}, "known_limit": "Against measurements of liquid metals on crystals with a gap, this method's works of separation did worse than predicting no change. They are those of ideal, clean faces, and can be many times the measured ones, above all on diamond, SiC and nitrides. Our DFT code often warns that a k-mesh, which is shifted off Γ, lacks the crystal's symmetry. For 107 bulk crystals with that warning, the HSE06 gaps were within 0.1 eV of VASP's. Its effect on the slabs is untested.", "warnings": ["Nothing tests how far the two crystals would react in time, or whether this interface could be grown. Other faces, endings or oxygen contents can give very different values."], "caution": "Some of these results are doubtful; see the notes after them.", "substrate": {"formula": "ZnAl2O4", "space_group": "Fd-3m", "lattice_lengths_A": [8.061, 8.061, 8.061], "face": "(110)", "cells_in_the_ending": 1, "outer_planes_before_relaxing": "AlO, O at 0.3 Å, Zn₂Al₂O₄ at 1.6 Å, Al₂O₂ at 2.9 Å (the cut goes through a plane of Al₂O₂, and leaves it partly filled, with AlO)", "on_the_relaxed_bare_face": "each element's outermost atom lies at a depth of 0.0 Å for O, 0.5 Å for Al and 1.3 Å for Zn", "hse06_gap_eV": 6.04, "r2scan_rvv10_gap_without_spin_orbit_coupling_eV": 4.76, "spin_orbit_coupling_included": true, "bare_ionisation_energy_eV": 8.57, "bare_electron_affinity_eV": 2.53}, "film": {"formula": "Pd", "space_group": "Fm-3m", "lattice_lengths_A": [3.897, 3.897, 3.897], "face": "(100)", "cells_in_the_ending": 1, "outer_planes_before_relaxing": "Pd, Pd at 1.9 Å", "note": "The lattice lengths are the unstrained crystal's, and the bare levels the strained film's.", "bare_work_function_eV": 5.16}, "fit": "6 cells of Pd(100) on 1 of ZnAl₂O₄(110), with [011] along [1-10], in 45.9 Å² and 134 atoms; the film is strained by +3.4% and −2.5% in the plane and −0.6% along its normal", "values": {"electron_barrier_eV": 2.77, "hole_barrier_eV": 3.27, "work_of_separation_J_per_m2": 1.47, "shortest_distance_across_A": 2.07, "interface_dipole_eV": -0.14}, "standard_errors": {}, "definitions": {"electron_barrier_eV": "The substrate's conduction edge less the Fermi level.", "hole_barrier_eV": "The Fermi level less the substrate's valence edge.", "work_of_separation_J_per_m2": "The energy to part the interface into two relaxed slabs, with the film still strained.", "shortest_distance_across_A": "The shortest distance between an atom of the substrate and one of the film.", "interface_dipole_eV": "How far joining raises the film's levels against the substrate's, from where a common vacuum level puts them."}, "search": ["the learned potential PET-MAD, with D3's dispersion, relaxed 32 placings, and has a work of separation of 1.54 J/m² for this one", "ZnAl₂O₄ ends, before relaxing and in one cell of its face, in AlO, O at 0.3 Å, Zn₂Al₂O₄ at 1.6 Å, Al₂O₂ at 2.9 Å (the cut goes through a plane of Al₂O₂, and leaves it partly filled, with AlO)"], "other_endings": [], "bonding": "shortest distance across 2.07 Å (Pd–O, the film's atom first); contacts within 1.17 times their covalent radii and 0.7 Å of both atoms' shortest: Pd–O 4.4 per nm² at 2.07 Å, Pd–Al 4.4 per nm² at 2.52–2.53 Å", "structure": {"cell_A": [[5.7, 0.0, 0.0], [0.0, 8.061, 0.0], [0.0, 0.0, 44.8]], "symbols": "O Al O Zn Zn Al Al O O O O O O Al Al O O Zn Zn Al Al O O O O O O Al Al O O Zn Zn Al Al O O O O O O Al Al O O Zn Zn Al Al O O O O O O Al Al O O Zn Zn Al Al O O O O O O Al Al O O Zn Zn Al Al O O O O O O Al Al O O Zn Zn Al Al O O O O O Al O Pd Pd Pd Pd Pd Pd Pd Pd Pd Pd Pd Pd Pd Pd Pd Pd Pd Pd Pd Pd Pd Pd Pd Pd Pd Pd Pd Pd Pd Pd Pd Pd Pd Pd Pd Pd", "substrate_atoms": 98, "positions_from_the_learned_potential_A": [[2.87, 4.61, 6.79], [2.85, 3.01, 7.32], [2.85, 1.2, 7.28], [2.85, 5.99, 8.1], [5.7, 3.91, 8.68], [1.57, 0.88, 8.62], [4.13, 0.88, 8.62], [4.17, 2.83, 8.56], [4.33, 7.19, 8.55], [1.53, 2.83, 8.55], [1.37, 7.19, 8.55], [2.85, 1.16, 9.9], [0.0, 0.92, 9.61], [0.0, 7.0, 9.75], [2.85, 3.04, 10.02], [2.85, 4.9, 10.06], [0.0, 5.15, 10.06], [5.7, 1.97, 11.32], [2.85, 7.97, 11.4], [4.26, 5.07, 11.33], [1.44, 5.07, 11.33], [1.24, 6.94, 11.34], [1.56, 3.13, 11.36], [4.46, 6.94, 11.34], [4.14, 3.14, 11.36], [0.0, 5.15, 12.6], [2.85, 4.92, 12.6], [2.85, 3.02, 12.76], [0.0, 7.05, 12.76], [0.0, 0.89, 12.92], [2.85, 1.12, 12.92], [2.85, 6.05, 14.19], [0.0, 4.03, 14.19], [1.42, 1.01, 14.19], [4.28, 1.01, 14.19], [4.11, 2.91, 14.19], [4.44, 7.17, 14.19], [1.59, 2.91, 14.19], [1.26, 7.17, 14.19], [2.85, 1.12, 15.45], [0.0, 0.89, 15.45], [0.0, 7.05, 15.61], [2.85, 3.02, 15.61], [2.85, 4.92, 15.77], [0.0, 5.15, 15.77], [0.0, 2.02, 17.04], [2.85, 0.0, 17.04], [4.28, 5.04, 17.04], [1.42, 5.04, 17.04], [1.26, 6.94, 17.04], [1.59, 3.14, 17.04], [4.44, 6.94, 17.04], [4.11, 3.14, 17.04], [0.0, 5.15, 18.3], [2.85, 4.92, 18.3], [2.85, 3.02, 18.46], [0.0, 7.05, 18.46], [0.0, 0.89, 18.62], [2.85, 1.12, 18.62], [2.85, 6.05, 19.89], [0.0, 4.03, 19.89], [1.42, 1.01, 19.89], [4.28, 1.01, 19.89], [4.11, 2.91, 19.89], [4.44, 7.17, 19.89], [1.59, 2.91, 19.89], [1.26, 7.17, 19.89], [2.85, 1.12, 21.15], [0.0, 0.89, 21.15], [0.0, 7.05, 21.31], [2.85, 3.02, 21.31], [2.85, 4.92, 21.47], [0.0, 5.15, 21.47], [0.0, 2.02, 22.73], [2.85, 7.96, 22.63], [4.28, 5.04, 22.75], [1.42, 5.04, 22.75], [1.24, 6.92, 22.76], [1.57, 3.14, 22.7], [4.46, 6.92, 22.76], [4.13, 3.14, 22.7], [0.0, 5.11, 24.1], [2.85, 4.92, 24.0], [2.85, 3.05, 24.06], [0.0, 6.98, 24.28], [0.0, 0.93, 24.38], [2.85, 1.15, 24.13], [2.85, 6.11, 25.59], [5.7, 4.06, 25.83], [1.53, 0.94, 25.37], [4.17, 0.94, 25.37], [4.16, 2.85, 25.47], [4.38, 7.24, 25.53], [1.54, 2.85, 25.47], [1.32, 7.24, 25.54], [2.85, 1.09, 26.69], [2.85, 2.98, 26.76], [2.85, 4.74, 26.95], [5.7, 5.96, 38.01], [4.27, 7.3, 36.1], [5.7, 5.96, 34.18], [4.26, 7.29, 32.28], [5.7, 5.97, 30.33], [4.31, 7.32, 28.38], [5.7, 3.27, 38.01], [4.27, 4.61, 36.1], [5.7, 3.27, 34.18], [4.27, 4.62, 32.25], [5.7, 3.29, 30.35], [4.4, 4.66, 28.34], [5.7, 0.58, 38.01], [4.27, 1.93, 36.1], [5.7, 0.58, 34.18], [4.26, 1.93, 32.26], [5.7, 0.55, 30.41], [4.35, 1.94, 28.5], [2.85, 5.96, 38.01], [1.42, 7.3, 36.1], [2.85, 5.96, 34.18], [1.43, 7.29, 32.28], [2.85, 5.97, 30.3], [1.38, 7.32, 28.38], [2.85, 3.27, 38.01], [1.42, 4.61, 36.1], [2.85, 3.27, 34.18], [1.42, 4.62, 32.25], [2.85, 3.31, 30.32], [1.3, 4.66, 28.34], [2.85, 0.58, 38.01], [1.42, 1.93, 36.1], [2.85, 0.58, 34.18], [1.43, 1.93, 32.26], [2.85, 0.58, 30.35], [1.34, 1.94, 28.5]], "relaxed_positions_A": [[2.87, 4.61, 6.79], [2.85, 3.01, 7.32], [2.85, 1.2, 7.28], [2.85, 5.99, 8.1], [5.7, 3.91, 8.68], [1.57, 0.88, 8.62], [4.13, 0.88, 8.62], [4.17, 2.83, 8.56], [4.33, 7.19, 8.55], [1.53, 2.83, 8.55], [1.37, 7.19, 8.55], [2.85, 1.16, 9.9], [0.0, 0.92, 9.61], [0.0, 7.0, 9.75], [2.85, 3.04, 10.02], [2.85, 4.9, 10.06], [0.0, 5.15, 10.06], [5.7, 1.97, 11.32], [2.85, 7.97, 11.4], [4.26, 5.07, 11.33], [1.44, 5.07, 11.33], [1.24, 6.94, 11.34], [1.56, 3.13, 11.36], [4.46, 6.94, 11.34], [4.14, 3.14, 11.36], [0.0, 5.15, 12.6], [2.85, 4.92, 12.6], [2.85, 3.02, 12.76], [0.0, 7.05, 12.76], [0.0, 0.89, 12.92], [2.85, 1.12, 12.92], [2.85, 6.05, 14.19], [0.0, 4.03, 14.19], [1.42, 1.01, 14.19], [4.28, 1.01, 14.19], [4.11, 2.91, 14.19], [4.44, 7.17, 14.19], [1.59, 2.91, 14.19], [1.26, 7.17, 14.19], [2.85, 1.12, 15.45], [0.0, 0.89, 15.45], [0.0, 7.05, 15.61], [2.85, 3.02, 15.61], [2.85, 4.92, 15.77], [0.0, 5.15, 15.77], [0.0, 2.02, 17.04], [2.85, 0.0, 17.04], [4.28, 5.04, 17.04], [1.42, 5.04, 17.04], [1.26, 6.94, 17.04], [1.59, 3.14, 17.04], [4.44, 6.94, 17.04], [4.11, 3.14, 17.04], [0.0, 5.15, 18.3], [2.85, 4.92, 18.3], [2.85, 3.02, 18.46], [0.0, 7.05, 18.46], [0.0, 0.89, 18.62], [2.85, 1.12, 18.62], [2.85, 6.05, 19.89], [0.0, 4.03, 19.89], [1.42, 1.01, 19.89], [4.28, 1.01, 19.89], [4.11, 2.91, 19.89], [4.44, 7.17, 19.89], [1.59, 2.91, 19.89], [1.26, 7.17, 19.89], [2.85, 1.12, 21.15], [0.0, 0.89, 21.15], [0.0, 7.05, 21.31], [2.85, 3.02, 21.31], [2.85, 4.92, 21.47], [0.0, 5.15, 21.47], [0.0, 2.01, 22.74], [2.85, 7.96, 22.64], [4.28, 5.04, 22.75], [1.42, 5.04, 22.75], [1.24, 6.92, 22.75], [1.57, 3.14, 22.7], [4.46, 6.92, 22.75], [4.13, 3.14, 22.7], [0.0, 5.1, 24.09], [2.85, 4.92, 24.0], [2.85, 3.05, 24.07], [0.0, 6.97, 24.29], [0.0, 0.91, 24.38], [2.85, 1.15, 24.13], [2.85, 6.1, 25.6], [5.7, 4.06, 25.85], [1.53, 0.93, 25.38], [4.17, 0.93, 25.38], [4.16, 2.85, 25.48], [4.38, 7.23, 25.53], [1.54, 2.84, 25.48], [1.32, 7.23, 25.53], [2.85, 1.08, 26.68], [2.85, 2.95, 26.77], [2.85, 4.72, 26.97], [5.7, 5.98, 38.04], [4.27, 7.32, 36.13], [5.7, 5.98, 34.21], [4.26, 7.31, 32.31], [5.7, 6.0, 30.34], [4.31, 7.35, 28.35], [5.7, 3.29, 38.04], [4.27, 4.64, 36.13], [5.7, 3.29, 34.21], [4.27, 4.65, 32.27], [5.7, 3.32, 30.39], [4.39, 4.68, 28.35], [5.7, 0.61, 38.04], [4.27, 1.95, 36.13], [5.7, 0.61, 34.21], [4.26, 1.96, 32.3], [5.7, 0.57, 30.45], [4.34, 1.97, 28.55], [2.85, 5.98, 38.04], [1.42, 7.32, 36.13], [2.85, 5.98, 34.21], [1.43, 7.31, 32.31], [2.84, 5.99, 30.31], [1.38, 7.35, 28.35], [2.85, 3.29, 38.04], [1.42, 4.64, 36.13], [2.85, 3.29, 34.21], [1.42, 4.65, 32.27], [2.85, 3.33, 30.37], [1.29, 4.68, 28.34], [2.85, 0.61, 38.04], [1.42, 1.95, 36.13], [2.85, 0.61, 34.21], [1.43, 1.96, 32.3], [2.85, 0.59, 30.36], [1.35, 1.97, 28.55]], "largest_force_eV_per_A": 0.055}, "notes_on_the_results": {"warnings": ["ZnAl₂O₄'s bare levels, and so the dipole, are those of its partly filled plane, and may be far from a real surface's. So may the line-up, where the crystals hardly bond."]}, "run_times": ["structure search with the learned potential PET-MAD and D3 (134 atoms): 568 s on 16 vCPUs (AMD EPYC).", "r²SCAN+rVV10 potentials and edges of a bulk crystal in our DFT code (14 atoms): 7 s on 16 vCPUs (AMD EPYC).", "HSE06 band edges of a bulk crystal in our DFT code (14 atoms): 9 s on 16 vCPUs (AMD EPYC).", "r²SCAN+rVV10 relaxation of a slab in our DFT code, 3 runs (36 to 134 atoms): 25 to 287 s each on 16 vCPUs (AMD EPYC).", "r²SCAN+rVV10 single point of a slab in our DFT code, 3 runs (36 to 134 atoms): 41 to 279 s each on 16 vCPUs (AMD EPYC)."]}